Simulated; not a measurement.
{"series": "Reactions of BBr3 in the gas: insertion at B–Br", "what_changes": "the other molecule", "about": "These values are gathered from the members' own records, and the series may have further members that aren't given here. A pair of members is compared in the methods that have both. The methods disagree on it if two put it in opposite orders, each by more than any stated margin, and it's otherwise too close to tell if one is within that margin. Signs are counted likewise. A percentage is null where the mean size is within the margin. Agreement between methods doesn't show that they're right.", "quantities": [{"quantity": "the reaction's enthalpy at 298 K, in kJ/mol", "methods_and_checks": ["Single points in def2-TZVPD in PySCF, on ωB97X-D3(BJ) structures (or in a few cases ωB97X-V's) that the learned potential OrbMol-v2 proposed, with harmonic thermal terms. Each is one reaction of free molecules in the gas, which was listed by rule, and the pair may react faster in another way. Against measurements on small molecules, ωB97M-V missed three of our five marks. Its reaction enthalpies are off by 7 kJ/mol on average (8%) in 27 cases with no transition metal, which passed, and by 20 (24%) in 14 with one, which missed. Its 16 rates of abstraction are off threefold on average, which passed. Its 12 other rates are off twentyfold, and their changes between like cases by 106%, which missed. The worst are its only two of transition metals: Ti(NMe2)4 with NH3 is ten million times too slow, for no known reason, and Fe(CO)4 with H2, which changes spin, 20,000 times too fast. Its 20 activation energies are off by 7 kJ/mol (42%), which missed. In that order CCSD(T), which lacks that Ti case, is off by 6%, 16%, elevenfold, eightfold and 21%. Four more cases have no calculated rate. Nearly all the rates are of silanes and germanes, and none is of Mo, W, Ru, Rh or Ir, nor of an exchange between centres, a silylation, an addition to an oxo or a transfer of O."], "members": [{"member": "BBr3 + GeH2 → BBr2GeH2Br", "note": "Its own record has doubts.", "ωB97M-V": -162.3, "PW6B95-D3(BJ)": -166.7, "PBE0-D3(BJ)": -181.4, "r²SCAN-D4": -183.8}, {"member": "BBr3 + SiCl2 → BBr2SiBrCl2", "note": "Its own record has doubts.", "ωB97M-V": -145.2, "PW6B95-D3(BJ)": -152.5, "PBE0-D3(BJ)": -167.6, "r²SCAN-D4": -168.4}, {"member": "BBr3 + SiF2 → BBr2SiBrF2", "note": "Its own record has doubts.", "ωB97M-V": -134.8, "PW6B95-D3(BJ)": -146.2, "PBE0-D3(BJ)": -160.9, "r²SCAN-D4": -168.8}, {"member": "BBr3 + SiH2 → BBr2SiH2Br", "note": "Its own record has doubts.", "ωB97M-V": -232.4, "PW6B95-D3(BJ)": -243.8, "PBE0-D3(BJ)": -255.4, "r²SCAN-D4": -259.4}, {"member": "BBr3 + SiHCl → BBr2SiHBrCl", "note": "Its own record has doubts.", "ωB97M-V": -195.5, "PW6B95-D3(BJ)": -204.5, "PBE0-D3(BJ)": -218.3, "r²SCAN-D4": -221.2}], "agreement": {"margin": 4.0, "all methods": {"on_each_member's_sign": {"agree": 5, "disagree": 0}, "on_each_pair's_order": {"agree": 9, "disagree": 0, "too_close_to_tell": 1}}, "PW6B95-D3(BJ) against ωB97M-V": {"on_each_member's_sign": {"agree": 5, "disagree": 0}, "on_each_pair's_order": {"agree": 10, "disagree": 0}, "mean_difference": -8.7, "mean_absolute_difference_as_percent_of_the_mean_size": 5.0, "mean_absolute_difference_in_changes_between_members_as_percent_of_their_mean_size": 7.4}, "PBE0-D3(BJ) against ωB97M-V": {"on_each_member's_sign": {"agree": 5, "disagree": 0}, "on_each_pair's_order": {"agree": 10, "disagree": 0}, "mean_difference": -22.7, "mean_absolute_difference_as_percent_of_the_mean_size": 13.0, "mean_absolute_difference_in_changes_between_members_as_percent_of_their_mean_size": 5.9}, "r²SCAN-D4 against ωB97M-V": {"on_each_member's_sign": {"agree": 5, "disagree": 0}, "on_each_pair's_order": {"agree": 9, "disagree": 0, "too_close_to_tell": 1}, "mean_difference": -26.3, "mean_absolute_difference_as_percent_of_the_mean_size": 15.1, "mean_absolute_difference_in_changes_between_members_as_percent_of_their_mean_size": 11.7}}}, {"quantity": "the enthalpy of the fastest path's highest saddle over the free reactants at 298 K, in kJ/mol", "methods_and_checks": ["Single points in def2-TZVPD in PySCF, on ωB97X-D3(BJ) structures (or in a few cases ωB97X-V's) that the learned potential OrbMol-v2 proposed, with harmonic thermal terms. Each is one reaction of free molecules in the gas, which was listed by rule, and the pair may react faster in another way. Against measurements on small molecules, ωB97M-V missed three of our five marks. Its reaction enthalpies are off by 7 kJ/mol on average (8%) in 27 cases with no transition metal, which passed, and by 20 (24%) in 14 with one, which missed. Its 16 rates of abstraction are off threefold on average, which passed. Its 12 other rates are off twentyfold, and their changes between like cases by 106%, which missed. The worst are its only two of transition metals: Ti(NMe2)4 with NH3 is ten million times too slow, for no known reason, and Fe(CO)4 with H2, which changes spin, 20,000 times too fast. Its 20 activation energies are off by 7 kJ/mol (42%), which missed. In that order CCSD(T), which lacks that Ti case, is off by 6%, 16%, elevenfold, eightfold and 21%. Four more cases have no calculated rate. Nearly all the rates are of silanes and germanes, and none is of Mo, W, Ru, Rh or Ir, nor of an exchange between centres, a silylation, an addition to an oxo or a transfer of O."], "members": [{"member": "BBr3 + SiCl2 → BBr2SiBrCl2", "note": "Its own record has doubts.", "ωB97M-V": -2.2, "PW6B95-D3(BJ)": -7.9, "PBE0-D3(BJ)": -15.1, "r²SCAN-D4": -10.5}, {"member": "BBr3 + SiF2 → BBr2SiBrF2", "note": "Its own record has doubts.", "ωB97M-V": 10.3, "PW6B95-D3(BJ)": 3.2, "PBE0-D3(BJ)": -5.0, "r²SCAN-D4": -3.9}], "agreement": {"margin": 4.0, "all methods": {"on_each_member's_sign": {"agree": 0, "disagree": 1, "too_close_to_tell": 1}, "on_each_pair's_order": {"agree": 1, "disagree": 0}}, "PW6B95-D3(BJ) against ωB97M-V": {"on_each_member's_sign": {"agree": 0, "disagree": 0, "too_close_to_tell": 2}, "on_each_pair's_order": {"agree": 1, "disagree": 0}, "mean_difference": -6.4, "mean_absolute_difference_as_percent_of_the_mean_size": 102.4, "mean_absolute_difference_in_changes_between_members_as_percent_of_their_mean_size": 11.2}, "PBE0-D3(BJ) against ωB97M-V": {"on_each_member's_sign": {"agree": 0, "disagree": 1, "too_close_to_tell": 1}, "on_each_pair's_order": {"agree": 1, "disagree": 0}, "mean_difference": -14.1, "mean_absolute_difference_as_percent_of_the_mean_size": 225.6, "mean_absolute_difference_in_changes_between_members_as_percent_of_their_mean_size": 19.2}, "r²SCAN-D4 against ωB97M-V": {"on_each_member's_sign": {"agree": 0, "disagree": 0, "too_close_to_tell": 2}, "on_each_pair's_order": {"agree": 1, "disagree": 0}, "mean_difference": -11.2, "mean_absolute_difference_as_percent_of_the_mean_size": 180.0, "mean_absolute_difference_in_changes_between_members_as_percent_of_their_mean_size": 47.2}}}]}